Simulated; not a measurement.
{"material": "I4₁/amd ZrSiO₄(100) on I4/mmm Bi₂O₂Te(101)", "family": "junctions of semiconductors and insulators", "design": {"substrate": "Bi2O2Te", "film": "ZrSiO4", "fit": 1}, "method": "One abrupt interface between two stoichiometric slabs in vacuum, at 0 K, with the film strained to the substrate. Indices are on the axes of each space group's standard setting. Each crystal was relaxed beforehand in r²SCAN+rVV10 in VASP. The learned potential PET-MAD ranked its faces and endings, and with D3 chose the arrangement, and but for magnetic metals and some other magnets set the film's thinning and inner displacements and each slab's far face, which DFT holds as they are. r²SCAN+rVV10 in our DFT code (PAW, 480 eV, dipole correction) relaxed up to 6 Å on each side of the interface, and the same atoms of each slab alone, for up to three pairs of endings. The values are those of the pair with the highest work of separation less the cost of its two cuts, which is the potential's. Band edges are those of the unstrained bulk crystals in HSE06, plus any spin–orbit shift, lined up by the atoms' potentials in each slab's middle, and followed to the interface along any field there. The spin–orbit shifts of Bi₂O₂Te are HSE06's own, on that build. They're how far the whole zone's edges move, against the mean potential, when the coupling is turned on. The spin–orbit shifts of ZrSiO₄ are from r²SCAN in VASP.", "check_against_measurements": {"summary": "The valence offsets were compared with published measurements on 103 pairs, whatever face was measured, and the conduction offsets on 40, many of them derived from measured gaps. They were 0.91 and 0.93 eV off (root mean square). Half of the valence offsets were within 0.38 eV, but 19 missed by over 1 eV, and the worst by 3.9 eV. Sorted afterwards, those with a face that is said to be made neutral by a partly filled plane, or with a warning of a field, did no better than predicting no change, and those with a gap of over 6 eV were about 1.2 eV off. The work and the dipole are unchecked. About a fifth of the library was added after this comparison: most of its magnets, ordered alloys and semimetals, every crystal of over 24 atoms, and those with Pr, Nd or a noble gas.", "properties": {"valence offset": {"bar": "missed, with a mean error in a change of 0.92 eV, against a bar of 0.35 and 1.76 for predicting no change", "least_change_taken_as_resolved": "0.95 eV"}, "conduction offset": {"bar": "missed, with a mean error in a change of 0.70 eV, against a bar of 0.35 and 1.42 for predicting no change", "least_change_taken_as_resolved": "0.95 eV"}}}, "known_limit": "Our DFT code often warns that a k-mesh, which is shifted off Γ, lacks the crystal's symmetry. For 107 bulk crystals with that warning, the HSE06 gaps were within 0.1 eV of VASP's. Its effect on the slabs is untested.", "warnings": ["Nothing tests how far the two crystals would react in time, or whether this interface could be grown. Other faces, endings or oxygen contents can give very different values."], "caution": "Some of these results are doubtful; see the notes after them.", "substrate": {"formula": "Bi2O2Te", "space_group": "I4/mmm", "lattice_lengths_A": [3.98, 3.98, 12.696], "face": "(101)", "cells_in_the_ending": 1, "outer_planes_before_relaxing": "Bi, O at 0.4 Å, Te at 1.3 Å, O at 2.3 Å", "on_the_relaxed_bare_face": "each element's outermost atom lies at a depth of 0.0 Å for Bi, 0.2 Å for O and 0.9 Å for Te", "hse06_gap_eV": 0.1, "r2scan_rvv10_gap_without_spin_orbit_coupling_eV": 0.18, "spin_orbit_coupling_included": true, "bare_ionisation_energy_eV": 4.16, "bare_electron_affinity_eV": 4.07}, "film": {"formula": "ZrSiO4", "space_group": "I4_1/amd", "lattice_lengths_A": [6.605, 6.605, 5.99], "face": "(100)", "cells_in_the_ending": 1, "outer_planes_before_relaxing": "O₂, Zr₂Si₂O₄ at 1.2 Å, O₂ at 2.4 Å", "on_the_relaxed_bare_face": "each element's outermost atom lies at a depth of 0.0 Å for O, 1.1 Å for Si and 1.2 Å for Zr", "note": "The lattice lengths are the unstrained crystal's, and the bare levels the strained film's.", "hse06_gap_eV": 6.49, "r2scan_rvv10_gap_without_spin_orbit_coupling_eV": 5.27, "spin_orbit_coupling_included": true, "bare_ionisation_energy_eV": 9.01, "bare_electron_affinity_eV": 2.53}, "fit": "2 cells of ZrSiO₄(100) on 3 of Bi₂O₂Te(101), with [011] along [1-3-1], in 79.4 Å² and 234 atoms; the film is strained by +0.7% and −0.3% in the plane and +0.2% along its normal", "values": {"valence_offset_eV": -3.47, "conduction_offset_eV": 2.92, "work_of_separation_J_per_m2": 0.56, "shortest_distance_across_A": 1.99, "interface_dipole_eV": 1.36, "alignment": "straddling (type I), with the lower conduction edge in Bi₂O₂Te and the higher valence edge in Bi₂O₂Te"}, "standard_errors": {}, "definitions": {"valence_offset_eV": "The film's valence edge less the substrate's.", "conduction_offset_eV": "The film's conduction edge less the substrate's.", "work_of_separation_J_per_m2": "The energy to part the interface into two relaxed slabs, with the film still strained.", "shortest_distance_across_A": "The shortest distance between an atom of the substrate and one of the film.", "interface_dipole_eV": "How far joining raises the film's levels against the substrate's, from where a common vacuum level puts them."}, "search": ["the learned potential PET-MAD, with D3's dispersion, relaxed 32 placings, and has a work of separation of 0.61 J/m² for this one", "Bi₂O₂Te ends, before relaxing and in one cell of its face, in Bi, O at 0.4 Å, Te at 1.3 Å, O at 2.3 Å", "ZrSiO₄ ends, before relaxing and in one cell of its face, in O₂, Zr₂Si₂O₄ at 1.2 Å, O₂ at 2.4 Å"], "other_endings": [], "bonding": "shortest distance across 1.99 Å (Zr–O, the film's atom first); contacts within 1.17 times their covalent radii and 0.7 Å of both atoms' shortest: Zr–O 1.3 per nm² at 1.99 Å, O–Bi 1.3 per nm² at 2.41 Å", "structure": {"cell_A": [[-5.97, -6.653, 0.0], [5.97, -6.653, 0.0], [0.0, 0.0, 56.0]], "symbols": "Bi O Te O Bi Bi O Te O Bi Bi O Te O Bi Bi O Te O Bi Bi O Te O Bi Bi O Te O Bi Bi O Te O Bi Bi O Te O Bi Bi O Te O Bi Bi O Te O Bi Bi O Te O Bi Bi O Te O Bi Bi O Te O Bi Bi O Te O Bi Bi O Te O Bi Bi O Te O Bi Bi O Te O Bi Bi O Te O Bi O O Zr Zr Si Si O O O O O O O O Zr Zr Si Si O O O O O O O O Zr Zr Si Si O O O O O O O O Zr Zr Si Si O O O O O O O O Zr Zr Si Si O O O O O O O O Zr Zr Si Si O O O O O O O O Zr Zr Si Si O O O O O O O O Zr Zr Si Si O O O O O O O O Zr Zr Si Si O O O O O O O O Zr Zr Si Si O O O O O O O O Zr Zr Si Si O O O O O O O O Zr Zr Si Si O O O O O O", "substrate_atoms": 90, "positions_from_the_learned_potential_A": [[-2.0, -5.15, 6.95], [-0.0, -4.01, 7.2], [3.98, -7.37, 7.88], [-1.99, -4.39, 8.99], [-0.0, -3.24, 9.22], [-1.99, -6.18, 10.54], [0.0, -4.95, 10.85], [3.98, -8.54, 11.78], [-1.99, -5.52, 12.73], [0.0, -4.34, 13.1], [-0.0, -0.63, 14.26], [0.0, -6.11, 14.63], [-1.99, -3.08, 15.58], [0.0, -0.05, 16.53], [0.0, -5.53, 16.9], [-0.0, -1.82, 18.06], [3.98, -7.3, 18.43], [-1.99, -4.27, 19.38], [0.0, -1.24, 20.33], [3.98, -6.72, 20.7], [-0.0, -3.01, 21.86], [3.98, -8.49, 22.23], [-2.03, -5.5, 23.14], [-0.02, -2.47, 24.12], [4.02, -7.93, 24.44], [0.03, -4.24, 25.66], [-2.0, -3.03, 25.91], [-2.08, -6.73, 27.04], [-0.1, -3.49, 27.66], [-1.92, -2.22, 27.95], [1.98, -5.15, 6.95], [-1.99, -10.66, 7.2], [-3.98, -7.37, 7.88], [1.99, -4.39, 8.99], [-1.99, -9.89, 9.22], [1.99, -6.18, 10.54], [3.98, -4.95, 10.85], [-3.98, -8.54, 11.78], [1.99, -5.52, 12.73], [-1.99, -11.0, 13.1], [-1.99, -7.28, 14.26], [3.98, -6.11, 14.63], [1.99, -3.08, 15.58], [-1.99, -6.71, 16.53], [3.98, -5.53, 16.9], [-1.99, -8.47, 18.06], [-3.98, -7.3, 18.43], [1.99, -4.27, 19.38], [-1.99, -7.9, 20.33], [-3.98, -6.72, 20.7], [-1.99, -9.66, 21.86], [-3.98, -8.49, 22.23], [1.99, -5.47, 23.19], [-1.97, -9.12, 24.09], [-3.92, -7.9, 24.66], [-1.92, -10.94, 25.41], [2.08, -3.09, 26.09], [1.92, -6.72, 27.15], [-2.66, -10.14, 29.25], [1.75, -2.39, 28.29], [-0.01, -11.81, 6.95], [1.99, -10.66, 7.2], [0.0, -7.37, 7.88], [-0.0, -11.05, 8.99], [1.99, -9.89, 9.22], [-0.0, -12.83, 10.54], [-3.98, -4.95, 10.85], [-0.0, -8.54, 11.78], [0.0, -12.17, 12.73], [1.99, -11.0, 13.1], [1.99, -7.28, 14.26], [-3.98, -6.11, 14.63], [0.0, -9.73, 15.58], [1.99, -6.71, 16.53], [-3.98, -5.53, 16.9], [1.99, -8.47, 18.06], [0.0, -7.3, 18.43], [-0.0, -10.92, 19.38], [1.99, -7.9, 20.33], [0.0, -6.72, 20.7], [1.99, -9.66, 21.86], [-0.0, -8.49, 22.23], [-0.04, -12.09, 23.16], [1.94, -9.13, 24.13], [0.01, -7.94, 24.54], [2.01, -10.86, 25.74], [-0.09, -9.72, 26.03], [5.83, -6.65, 26.81], [2.08, -10.04, 27.74], [0.23, -8.91, 28.21], [-2.91, -3.63, 49.05], [4.04, -6.95, 49.05], [-0.25, -6.95, 47.84], [1.38, -10.28, 47.84], [-1.7, -10.28, 47.99], [2.84, -6.95, 47.99], [-0.57, -9.08, 48.01], [1.7, -8.15, 48.01], [-0.57, -11.47, 48.01], [-4.27, -5.76, 48.01], [3.81, -6.95, 46.65], [-2.68, -3.62, 46.65], [0.22, -6.95, 45.8], [0.91, -10.28, 45.8], [-3.15, -3.62, 44.58], [-1.69, -6.95, 44.58], [1.31, -6.95, 44.58], [-0.18, -10.28, 44.58], [-3.6, -5.72, 44.58], [-1.24, -11.5, 44.57], [2.37, -8.18, 44.57], [-1.24, -9.05, 44.57], [0.89, -10.28, 43.36], [0.24, -6.95, 43.36], [-2.74, -3.62, 42.49], [3.88, -6.95, 42.49], [-0.18, -6.95, 41.27], [1.31, -10.28, 41.27], [-1.67, -10.28, 41.27], [2.8, -6.95, 41.27], [-0.6, -9.06, 41.27], [1.73, -8.17, 41.27], [-0.6, -11.5, 41.27], [-4.24, -5.73, 41.27], [3.88, -6.95, 40.05], [-2.74, -3.62, 40.06], [0.24, -6.95, 39.18], [0.89, -10.28, 39.18], [-3.17, -3.62, 37.96], [-1.67, -6.95, 37.96], [1.31, -6.95, 37.96], [-0.18, -10.28, 37.96], [-3.58, -5.73, 37.96], [-1.26, -11.49, 37.96], [2.39, -8.17, 37.96], [-1.25, -9.06, 37.96], [0.89, -10.28, 36.75], [0.24, -6.95, 36.75], [-2.74, -3.62, 35.87], [3.88, -6.95, 35.87], [-0.17, -6.95, 34.68], [1.29, -10.28, 34.71], [-1.69, -10.28, 34.64], [2.79, -6.95, 34.68], [-0.62, -9.05, 34.64], [1.74, -8.18, 34.65], [-0.62, -11.5, 34.65], [-4.23, -5.72, 34.67], [3.86, -6.96, 33.44], [-2.75, -3.64, 33.45], [0.28, -6.91, 32.56], [0.88, -10.29, 32.62], [-3.24, -3.63, 31.46], [-1.66, -6.96, 31.42], [1.26, -6.95, 31.24], [-0.19, -10.27, 31.38], [-3.63, -5.72, 31.23], [-1.24, -11.51, 31.36], [2.38, -8.16, 31.2], [-1.26, -9.05, 31.42], [0.92, -10.19, 30.21], [0.04, -0.38, 30.18], [3.06, -3.63, 49.05], [-1.93, -6.95, 49.05], [-0.25, -0.3, 47.84], [1.38, -3.63, 47.84], [-1.7, -3.63, 47.99], [-3.13, -6.95, 47.99], [-0.57, -2.43, 48.01], [-4.27, -8.15, 48.01], [-0.57, -4.82, 48.01], [1.7, -5.76, 48.01], [-2.15, -6.95, 46.65], [-2.68, -10.28, 46.65], [0.22, -0.3, 45.8], [0.91, -3.62, 45.8], [2.82, -3.62, 44.58], [4.28, -6.95, 44.58], [-4.66, -6.95, 44.58], [-0.18, -3.62, 44.58], [2.37, -5.72, 44.58], [-1.24, -4.85, 44.57], [-3.6, -8.18, 44.57], [-1.24, -2.4, 44.57], [0.89, -3.62, 43.36], [0.24, -0.3, 43.36], [3.22, -3.62, 42.49], [-2.09, -6.95, 42.49], [-0.18, -0.3, 41.27], [1.31, -3.62, 41.27], [-1.67, -3.62, 41.27], [-3.17, -6.95, 41.27], [-0.6, -2.4, 41.27], [-4.24, -8.17, 41.27], [-0.6, -4.84, 41.27], [1.73, -5.73, 41.27], [-2.09, -6.95, 40.05], [3.22, -3.62, 40.06], [0.24, -0.3, 39.18], [0.89, -3.62, 39.18], [2.8, -3.62, 37.96], [4.3, -6.95, 37.96], [-4.66, -6.95, 37.96], [-0.18, -3.62, 37.96], [2.39, -5.73, 37.96], [-1.26, -4.84, 37.96], [-3.58, -8.17, 37.96], [-1.25, -2.4, 37.96], [0.89, -3.62, 36.75], [0.24, -0.3, 36.75], [3.22, -3.62, 35.87], [-2.09, -6.95, 35.87], [-0.17, -0.3, 34.69], [1.32, -3.63, 34.64], [-1.66, -3.63, 34.68], [-3.17, -6.95, 34.67], [-0.61, -2.39, 34.65], [-4.23, -8.17, 34.66], [-0.61, -4.86, 34.66], [1.73, -5.74, 34.67], [-2.1, -6.93, 33.43], [3.2, -3.63, 33.42], [-5.69, -6.96, 32.6], [0.82, -3.65, 32.57], [2.79, -3.65, 31.2], [4.32, -6.94, 31.45], [-4.73, -6.95, 31.26], [-0.22, -3.62, 31.32], [2.39, -5.77, 31.17], [-1.33, -4.84, 31.23], [-3.57, -8.11, 31.17], [-1.35, -2.44, 31.3], [0.88, -3.54, 30.15], [0.06, -7.04, 30.14]], "relaxed_positions_A": [[-2.0, -5.15, 6.95], [-0.0, -4.01, 7.2], [3.98, -7.37, 7.88], [-1.99, -4.39, 8.99], [-0.0, -3.24, 9.22], [-1.99, -6.18, 10.54], [0.0, -4.95, 10.85], [3.98, -8.54, 11.78], [-1.99, -5.52, 12.73], [0.0, -4.34, 13.1], [0.0, -0.63, 14.26], [0.0, -6.11, 14.63], [-1.99, -3.08, 15.58], [0.0, -0.05, 16.53], [0.0, -5.53, 16.9], [0.0, -1.82, 18.06], [3.98, -7.3, 18.43], [-1.99, -4.27, 19.38], [0.0, -1.24, 20.33], [3.98, -6.72, 20.7], [0.0, -3.01, 21.86], [3.98, -8.49, 22.23], [-2.02, -5.51, 23.15], [-0.01, -2.47, 24.13], [4.02, -7.92, 24.45], [0.01, -4.24, 25.7], [-1.99, -3.02, 25.95], [-2.05, -6.74, 27.05], [-0.1, -3.48, 27.7], [-1.95, -2.22, 27.98], [1.98, -5.15, 6.95], [-1.99, -10.66, 7.2], [-3.98, -7.37, 7.88], [1.99, -4.39, 8.99], [-1.99, -9.89, 9.22], [1.99, -6.18, 10.54], [3.98, -4.95, 10.85], [-3.98, -8.54, 11.78], [1.99, -5.52, 12.73], [-1.99, -11.0, 13.1], [-1.99, -7.28, 14.26], [3.98, -6.11, 14.63], [1.99, -3.08, 15.58], [-1.99, -6.71, 16.53], [3.98, -5.53, 16.9], [-1.99, -8.47, 18.06], [-3.98, -7.3, 18.43], [1.99, -4.27, 19.38], [-1.99, -7.9, 20.33], [-3.98, -6.72, 20.7], [-1.99, -9.66, 21.86], [-3.98, -8.49, 22.23], [2.0, -5.46, 23.22], [-1.97, -9.12, 24.1], [-3.95, -7.91, 24.62], [-1.94, -10.91, 25.44], [2.05, -3.08, 26.1], [1.92, -6.73, 27.19], [-2.65, -10.13, 29.28], [1.74, -2.38, 28.27], [-0.01, -11.81, 6.95], [1.99, -10.66, 7.2], [0.0, -7.37, 7.88], [-0.0, -11.05, 8.99], [1.99, -9.89, 9.22], [-0.0, -12.83, 10.54], [-3.98, -4.95, 10.85], [0.0, -8.54, 11.78], [0.0, -12.17, 12.73], [1.99, -11.0, 13.1], [1.99, -7.28, 14.26], [-3.98, -6.11, 14.63], [0.0, -9.73, 15.58], [1.99, -6.71, 16.53], [-3.98, -5.53, 16.9], [1.99, -8.47, 18.06], [0.0, -7.3, 18.43], [0.0, -10.92, 19.38], [1.99, -7.9, 20.33], [0.0, -6.72, 20.7], [1.99, -9.66, 21.86], [0.0, -8.49, 22.23], [-0.05, -12.08, 23.2], [1.95, -9.12, 24.13], [0.01, -7.92, 24.51], [2.0, -10.84, 25.74], [-0.07, -9.7, 26.03], [5.83, -6.65, 26.86], [2.06, -10.05, 27.75], [0.2, -8.91, 28.19], [-2.9, -3.63, 49.1], [4.06, -6.96, 49.1], [-0.24, -6.96, 47.88], [1.39, -10.28, 47.88], [-1.69, -10.28, 48.04], [2.85, -6.96, 48.04], [-0.56, -9.09, 48.05], [1.72, -8.15, 48.05], [-0.56, -11.48, 48.05], [-4.25, -5.76, 48.05], [3.83, -6.96, 46.69], [-2.67, -3.63, 46.69], [0.23, -6.96, 45.84], [0.92, -10.28, 45.84], [-3.13, -3.63, 44.63], [-1.68, -6.96, 44.63], [1.32, -6.96, 44.63], [-0.16, -10.28, 44.63], [-3.58, -5.73, 44.62], [-1.23, -11.51, 44.62], [2.39, -8.18, 44.62], [-1.23, -9.06, 44.62], [0.91, -10.28, 43.41], [0.25, -6.96, 43.41], [-2.73, -3.63, 42.54], [3.89, -6.96, 42.54], [-0.17, -6.96, 41.32], [1.33, -10.28, 41.32], [-1.66, -10.28, 41.32], [2.82, -6.96, 41.32], [-0.58, -9.06, 41.32], [1.74, -8.17, 41.32], [-0.59, -11.5, 41.32], [-4.22, -5.74, 41.32], [3.89, -6.96, 40.1], [-2.73, -3.63, 40.1], [0.25, -6.96, 39.23], [0.91, -10.28, 39.23], [-3.15, -3.63, 38.01], [-1.66, -6.96, 38.01], [1.33, -6.96, 38.01], [-0.17, -10.28, 38.01], [-3.57, -5.74, 38.01], [-1.24, -11.5, 38.01], [2.4, -8.18, 38.01], [-1.24, -9.06, 38.01], [0.91, -10.28, 36.79], [0.25, -6.96, 36.79], [-2.73, -3.63, 35.92], [3.89, -6.96, 35.92], [-0.15, -6.95, 34.7], [1.31, -10.29, 34.73], [-1.68, -10.28, 34.67], [2.81, -6.96, 34.71], [-0.6, -9.06, 34.69], [1.75, -8.19, 34.7], [-0.6, -11.51, 34.7], [-4.22, -5.73, 34.72], [3.89, -6.96, 33.49], [-2.74, -3.64, 33.5], [0.3, -6.91, 32.61], [0.89, -10.31, 32.67], [-3.23, -3.64, 31.49], [-1.65, -6.96, 31.45], [1.27, -6.95, 31.28], [-0.17, -10.27, 31.41], [-3.62, -5.73, 31.27], [-1.22, -11.51, 31.39], [2.4, -8.15, 31.27], [-1.24, -9.05, 31.47], [0.96, -10.19, 30.26], [0.05, -0.39, 30.23], [3.07, -3.63, 49.1], [-1.91, -6.96, 49.1], [-0.24, -0.31, 47.88], [1.39, -3.63, 47.88], [-1.69, -3.63, 48.04], [-3.12, -6.96, 48.04], [-0.56, -2.44, 48.05], [-4.25, -8.15, 48.05], [-0.56, -4.83, 48.05], [1.72, -5.76, 48.05], [-2.14, -6.96, 46.69], [-2.67, -10.28, 46.69], [0.23, -0.31, 45.84], [0.92, -3.63, 45.84], [2.84, -3.63, 44.63], [4.29, -6.96, 44.63], [-4.65, -6.96, 44.63], [-0.16, -3.63, 44.63], [2.39, -5.73, 44.62], [-1.23, -4.86, 44.62], [-3.58, -8.18, 44.62], [-1.23, -2.41, 44.62], [0.91, -3.63, 43.41], [0.25, -0.3, 43.41], [3.24, -3.63, 42.54], [-2.08, -6.96, 42.54], [-0.17, -0.3, 41.32], [1.33, -3.63, 41.32], [-1.66, -3.63, 41.32], [-3.15, -6.96, 41.32], [-0.58, -2.41, 41.32], [-4.23, -8.17, 41.32], [-0.59, -4.85, 41.32], [1.75, -5.74, 41.32], [-2.08, -6.96, 40.1], [3.24, -3.63, 40.1], [0.25, -0.3, 39.23], [0.91, -3.63, 39.23], [2.82, -3.63, 38.01], [4.31, -6.96, 38.01], [-4.64, -6.96, 38.01], [-0.17, -3.63, 38.01], [2.4, -5.74, 38.01], [-1.24, -4.85, 38.01], [-3.57, -8.18, 38.01], [-1.24, -2.41, 38.01], [0.91, -3.63, 36.79], [0.25, -0.3, 36.79], [3.24, -3.63, 35.92], [-2.08, -6.96, 35.92], [-0.15, -0.3, 34.71], [1.33, -3.63, 34.66], [-1.65, -3.63, 34.71], [-3.16, -6.95, 34.71], [-0.6, -2.4, 34.7], [-4.22, -8.17, 34.7], [-0.6, -4.86, 34.71], [1.75, -5.74, 34.72], [-2.08, -6.93, 33.48], [3.21, -3.64, 33.46], [-5.67, -6.96, 32.64], [0.8, -3.66, 32.63], [2.81, -3.64, 31.2], [4.33, -6.94, 31.48], [-4.71, -6.95, 31.3], [-0.21, -3.62, 31.36], [2.4, -5.77, 31.22], [-1.32, -4.84, 31.28], [-3.55, -8.12, 31.22], [-1.35, -2.44, 31.35], [0.89, -3.54, 30.2], [0.07, -7.04, 30.2]], "largest_force_eV_per_A": 0.149}, "notes_on_the_results": {"warnings": ["Spin–orbit coupling may close or invert Bi₂O₂Te's gap, so its edges may be out by a few tenths of an eV.", "The joined cell has rearranged, moving an atom of O in Bi₂O₂Te by 1.5 Å, and another search could end elsewhere.", "The crystals have begun to react or mix, and the values include that. These atoms have lost at least half of their shortest bonds to their own crystal, and are bonded to the other: 1 O of Bi₂O₂Te (from Bi to Zr).", "The comparison with measurements had no search of the whole zone, and took every spin–orbit shift from r²SCAN, so it doesn't test how the edges of Bi₂O₂Te are found here."]}, "run_times": ["structure search with the learned potential PET-MAD and D3 (234 atoms): 769 s on 16 vCPUs (AMD EPYC).", "r²SCAN+rVV10 potentials and edges of a bulk crystal in our DFT code, 2 runs (5 to 12 atoms): 5 s each on 16 vCPUs (AMD EPYC, Intel Xeon).", "HSE06 band edges of a bulk crystal in our DFT code, 2 runs (5 to 12 atoms): 6 to 9 s each on 16 vCPUs (AMD EPYC).", "r²SCAN+rVV10 relaxation of a slab in our DFT code, 3 runs (90 to 234 atoms): 86 to 1,044 s each on 16 vCPUs (AMD EPYC, Intel Xeon).", "r²SCAN+rVV10 single point of a slab in our DFT code (234 atoms): 368 s on 60 vCPUs (AMD EPYC).", "r²SCAN+rVV10 single point of a slab in our DFT code, 2 runs (90 to 144 atoms): 84 to 230 s each on 16 vCPUs (AMD EPYC, Intel Xeon).", "HSE06 band edges of Bi₂O₂Te, at listed points and over the zone, in our DFT code (5 atoms): 12 s on 16 vCPUs (AMD EPYC).", "HSE06 band edges of Bi₂O₂Te over the zone, without and with spin–orbit coupling, each started from r²SCAN, in our DFT code (5 atoms): 234 s on 16 vCPUs (Intel Xeon).", "HSE06 band edges of ZrSiO₄, at listed points and over the zone, in our DFT code (12 atoms): 19 s on 16 vCPUs (AMD EPYC)."]}